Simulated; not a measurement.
{"property": "nucleation of a metal on a surface: a small cluster, flat against heaped", "metal": "Ta", "atoms": 2, "substrate": "graphene", "series": ["Ta clusters on graphene, by the number of atoms", "Clusters of 2 atoms on graphene, by the metal", "Clusters of 2 Ta atoms, by the substrate"], "slab": "It's one free-standing layer. Its cell has 50 atoms.", "method": "Plane-wave PAW DFT, with a dipole correction, a 4×4 k-mesh and 0.05 eV of Gaussian smearing, from which the energies are extrapolated to none. r²SCAN+rVV10 (cutoff 450 eV) chose the structures. PBEsol (420 eV) and rev-vdW-DF2 (420 eV) relaxed those again wherever they give a value, with no wider search. Each of these has its own lattice constant. In the DFT code each final energy had a search for lower electronic states with collinear spins, which doesn't try every magnetic order. There is no spin–orbit, zero-point or thermal term, and no vibrations were calculated. The free atom is in each method's lowest state, which needn't be the real atom's.", "search": "The learned potentials PET-MAD-S v1.6.0 and PET-OMat-S v1.0.0 (with D3) and a third one relaxed 350 random, grown and altered starts, and any that split or came within 4.3 Å of its periodic image was dropped. r²SCAN+rVV10 at 450 eV on a 2×2 k-mesh shifted off Γ began to relax 15 of their low structures, and went on with 8, of which 1 had the full settings. A potential also chose some of the relaxations' steps, but every structure here ends on DFT's own forces (at most 0.06 eV/Å, or 0.08 in the other relaxed methods).", "definitions": "A cluster is heaped if an atom sits on top of others, or stands over 1.2 Å above one and clearly further from the slab, so an upright one counts. Any other is called flat, and can be tilted, puckered or even three-dimensional. Either may be a saddle. One under which a bond of the slab has parted counts apart, as reacted. Reactions, alloying and defects weren't searched for. But for their difference, the energies are of the lower of flat and heaped, and a positive binding is a gain.", "known_errors": "This method missed our own marks against measurements. In r²SCAN+rVV10, dimers' binding on metals had a median error of 47% (0.09 eV; always guessing the measured median gives 34%), too strong in 6 of 14, with the right sign in 10 of 11 changes over 0.1 eV. Lone atoms' binding, nearly all on metals, had a median error of 26% (0.53 eV; always guessing the measured median gives 15%), too strong in 21 of 26, with the right sign in 48 of 62 changes over 0.1 eV. Whether the flat cluster of six is the lower gave the observed wetting in 50 of 59 pairs, and wrongly said 'wets' in 9 and 'does not wet' in 0, while guessing that metals alone are wetted gets 50. No nitride, silica or passivated face was among these. A search of twice the effort from another seed, on 25 random pairs of this sort, ended over 0.1 eV lower for 8 of 129 structures and as much higher for 1 (by at most 1.2 eV, or 11% of that one's binding against free atoms). It found 6 forms that the first hadn't, and missed 3. With a denser mesh (and a metal one layer thicker) or a wider sheet, the binding per atom of 12 clusters of four against free atoms moved by at most 0.09 eV (2%). Heaped less flat moved by at most 0.11 eV (10% of its mean size), but for one case whose new search missed the lowest heap, by 2.0 eV.", "energies_eV": {"binding per atom, against lone adatoms": {"r²SCAN+rVV10": 1.47}, "binding of the last atom, against a lone adatom": {"r²SCAN+rVV10": 2.93}, "energy per atom over the bulk metal": {"r²SCAN+rVV10": 5.08, "PBEsol": 4.9, "rev-vdW-DF2": 4.84}, "binding per atom, against free atoms": {"r²SCAN+rVV10": 3.22, "PBEsol": 4.03, "rev-vdW-DF2": 3.42}}, "agreement_on_the_sign": {"binding per atom, against lone adatoms": "all 3 methods agree"}, "forms_not_found": {"heaped": "Of the heaped structures that r²SCAN+rVV10 followed, 7 became flat."}, "structures_in_r²SCAN+rVV10": {"surface_cell_ang": [[12.27, 0.0], [6.14, 10.63]], "flat": {"shape": "a line", "raised_atoms": 0, "distances_between_neighbours_ang": [2.5], "each_atom's_nearest_in_the_slab_ang": ["C 2.28, C 2.29, C 2.36, C 2.36, C 2.42, C 2.42", "C 2.28, C 2.29, C 2.36, C 2.36, C 2.42, C 2.42"], "heights_over_the_clean_slab's_highest_atom_but_H_ang": [1.86, 1.86], "largest_move_of_a_slab_atom_but_H_ang": 0.1, "bader_charge_e": 1.56, "atoms'_Hirshfeld_moments_muB": [1.0, -1.0], "moment_of_the_cell_muB": 0.0, "work_function_eV": 3.74, "binding_within_the_cluster_lifted_off_and_frozen_eV": 3.42, "binding_of_that_frozen_cluster_to_the_slab_eV": 3.02, "distance_to_its_periodic_image_ang": 9.8, "atoms_from_its_middle_ang": ["Ta -1.25 0.00 0.00", "Ta 1.25 0.00 0.00"], "nearest_slab_atoms_ang": ["C -1.25 1.43 -1.78", "C 1.25 -1.43 -1.79", "C 1.25 1.43 -1.78", "C -1.25 -1.43 -1.79", "C 0.00 0.72 -1.87", "C 0.00 -0.71 -1.87", "C 2.48 -0.70 -1.96", "C -2.48 0.71 -1.96", "C 2.48 0.71 -1.96", "C -2.48 -0.70 -1.96", "C 1.23 -2.86 -1.79", "C -1.23 2.86 -1.79", "C -1.23 -2.86 -1.79", "C 1.23 2.86 -1.79"]}}, "lone_adatom": {"binding_against_the_free_atom_eV": {"r²SCAN+rVV10": 1.75}, "in_r²SCAN+rVV10": {"each_atom's_nearest_in_the_slab_ang": ["C 2.39, C 2.39, C 2.39, C 2.39, C 2.39, C 2.39"], "heights_over_the_clean_slab's_highest_atom_but_H_ang": [1.89], "largest_move_of_a_slab_atom_but_H_ang": 0.03, "bader_charge_e": 0.78, "atoms'_Hirshfeld_moments_muB": [3.2], "moment_of_the_cell_muB": 4.1, "work_function_eV": 3.85}}, "free_atom's_unpaired_electrons": {"r²SCAN+rVV10": 3.0, "PBEsol": 3.0, "rev-vdW-DF2": 3.0}, "bulk_metal_cohesive_energy_eV": {"r²SCAN+rVV10": 8.31, "PBEsol": 8.93, "rev-vdW-DF2": 8.26}, "clean_slab_in_r²SCAN+rVV10": {"work_function_eV": 4.27}, "run_times": ["relaxations with a learned potential, and not DFT, 6 runs (51 to 52 atoms): 1 to 10 s each on one shared H100.", "search for a cluster's structures on the learned potential PET-MAD-S v1.6.0, 2 runs (51 to 52 atoms): 64 to 271 s each on 8 vCPUs (AMD EPYC).", "search for a cluster's structures on the learned potential PET-OMat-S v1.0.0, 2 runs (51 to 52 atoms): 63 to 149 s each on 8 vCPUs (AMD EPYC, Intel Xeon).", "r²SCAN+rVV10 points of a first look at a cluster, in the DFT code, 9 runs (51 to 52 atoms): 72 to 498 s each on 8 vCPUs (AMD EPYC, Intel Xeon).", "r²SCAN+rVV10 points of a first look at a cluster (first steps chosen on PET-MAD-S v1.6.0, corrected to them), in the DFT code, 7 runs (51 to 52 atoms): 82 to 203 s each on 8 vCPUs (AMD EPYC, Intel Xeon).", "r²SCAN+rVV10 points of a first look at a cluster (first steps chosen on PET-OMat-S v1.0.0, corrected to them), in the DFT code, 5 runs (51 to 52 atoms): 95 to 387 s each on 8 vCPUs (AMD EPYC, Intel Xeon).", "r²SCAN+rVV10 points that relax a cluster (first steps chosen on PET-OMat-S v1.0.0, corrected to them), in the DFT code, 4 runs (51 to 52 atoms): 27 to 679 s each on 8 vCPUs (AMD EPYC, Intel Xeon).", "r²SCAN+rVV10 points that relax a cluster (first steps chosen on PET-MAD-S v1.6.0, corrected to them), in the DFT code, 4 runs (51 to 52 atoms): 156 to 419 s each on 8 vCPUs (AMD EPYC, Intel Xeon).", "r²SCAN+rVV10 points that relax a cluster, in the DFT code, 3 runs (51 to 52 atoms): 84 to 1,393 s each on 8 vCPUs (AMD EPYC, Intel Xeon).", "r²SCAN+rVV10 points that relax a cluster, with the search for lower states (first steps chosen on PET-OMat-S v1.0.0, corrected to them), in the DFT code (52 atoms): 187 s on 16 vCPUs (AMD EPYC).", "PBEsol points that relax a cluster, with the search for lower states (first steps chosen on PET-OMat-S v1.0.0, corrected to them), in the DFT code (52 atoms): 133 s on 16 vCPUs (AMD EPYC).", "rev-vdW-DF2 points that relax a cluster, with the search for lower states (first steps chosen on PET-OMat-S v1.0.0, corrected to them), in the DFT code (52 atoms): 156 s on 16 vCPUs (AMD EPYC).", "r²SCAN+rVV10 single points of a cluster lifted off its slab, with the search for lower states, in the DFT code (2 atoms): 69 s on 8 vCPUs (Intel Xeon).", "r²SCAN+rVV10 scan of a sheet's lattice constant in the DFT code (2 atoms): 6 s on 8 vCPUs (AMD EPYC).", "r²SCAN+rVV10 relaxation of a clean slab (50 atoms): 83 s on 16 vCPUs (AMD EPYC).", "test of whether clusters break a slab's bonds, on the learned potential PET-MAD-S v1.6.0 (54 atoms): 162 s on 4 vCPUs (AMD EPYC).", "test of whether clusters break a slab's bonds, on the learned potential PET-OMat-S v1.0.0 (54 atoms): 72 s on 4 vCPUs (AMD EPYC).", "drawing of a cluster's random starts, 14 runs (51 to 56 atoms): 1 to 3 s each on 4 vCPUs (AMD EPYC, Intel Xeon).", "r²SCAN+rVV10 points that relax a cluster, with the search for lower states (first steps chosen on PET-MAD-S v1.6.0, corrected to them), in the DFT code (51 atoms): 148 s on 16 vCPUs (AMD EPYC).", "PBEsol scan of a sheet's lattice constant in the DFT code (2 atoms): 5 s on 8 vCPUs (AMD EPYC).", "PBEsol relaxation of a clean slab, 2 runs (50 atoms): 5 to 56 s each on 16 vCPUs (AMD EPYC).", "PBEsol points that relax a cluster, with the search for lower states (first steps chosen on PET-MAD-S v1.6.0, corrected to them), in the DFT code (51 atoms): 99 s on 16 vCPUs (AMD EPYC).", "rev-vdW-DF2 scan of a sheet's lattice constant in the DFT code (2 atoms): 8 s on 8 vCPUs (AMD EPYC).", "rev-vdW-DF2 relaxation of a clean slab, 2 runs (50 atoms): 7 to 63 s each on 16 vCPUs (AMD EPYC).", "rev-vdW-DF2 points that relax a cluster, with the search for lower states (first steps chosen on PET-MAD-S v1.6.0, corrected to them), in the DFT code (51 atoms): 113 s on 16 vCPUs (AMD EPYC).", "r²SCAN+rVV10 single point of a clean slab, with the search for lower states, in the DFT code (50 atoms): 63 s on 16 vCPUs (AMD EPYC).", "r²SCAN+rVV10 states of a free atom in the DFT code (1 atoms): 49 s on 8 vCPUs (AMD EPYC).", "r²SCAN+rVV10 relaxation of a bulk metal in the DFT code (1 atoms): 12 s on 8 vCPUs (AMD EPYC).", "PBEsol single point of a clean slab, with the search for lower states, in the DFT code (50 atoms): 43 s on 16 vCPUs (AMD EPYC).", "PBEsol states of a free atom in the DFT code (1 atoms): 16 s on 8 vCPUs (AMD EPYC).", "PBEsol relaxation of a bulk metal in the DFT code (1 atoms): 8 s on 8 vCPUs (AMD EPYC).", "rev-vdW-DF2 single point of a clean slab, with the search for lower states, in the DFT code (50 atoms): 51 s on 16 vCPUs (AMD EPYC).", "rev-vdW-DF2 states of a free atom in the DFT code (1 atoms): 31 s on 8 vCPUs (AMD EPYC).", "rev-vdW-DF2 relaxation of a bulk metal in the DFT code (1 atoms): 11 s on 8 vCPUs (AMD EPYC)."]}